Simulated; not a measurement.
{"formula": "AgNb4P2S20", "space_group": "C2/c", "property": "band gap", "method": {"name": "HSE06, without phonons or spin–orbit coupling", "program": "dft", "known_error": "We have no test on such magnets, and in our tests on 44 magnetic insulators of 3d metals HSE06 missed the measured gap by 0.7 eV on average."}, "notes": ["An atomic sphere holds only a third to three quarters of a 4d or 5d ion's spin.", "Coordinates of k are in the reciprocal axes of the conventional cell."], "caution": "Some of these results are doubtful; see the notes after them.", "values": {"band_gap_eV": 0.33, "gap_type": "direct", "valence_top_at": "zone-boundary point k = (1, 0, −0.5)", "conduction_bottom_at": "zone-boundary point k = (1, 0, −0.5)", "least_direct_gap_eV": 0.33, "sizes_of_the_largest_moments_within_atomic_spheres_μB": {"Nb": 0.26}}, "structure": {"cell": {"a": 24.586, "b": 7.541, "c": 13.011, "beta": 93.57}, "sites": [["Ag", "4a", 0, 0, 0], ["Nb", "8f", 0.1399, 0.4326, 0.2188], ["Nb", "8f", 0.1405, 0.4407, 0.503], ["P", "8f", 0.1017, 0.0977, 0.3595], ["S", "8f", 0.047, 0.0987, 0.8551], ["S", "8f", 0.0682, 0.3777, 0.6322], ["S", "8f", 0.0683, 0.3709, 0.0714], ["S", "8f", 0.0679, 0.3518, 0.3534], ["S", "8f", 0.1465, 0.0947, 0.2332], ["S", "8f", 0.1497, 0.1047, 0.4932], ["S", "8f", 0.1566, 0.3366, 0.8611], ["S", "8f", 0.2118, 0.4576, 0.3693], ["S", "8f", 0.2108, 0.3623, 0.0974], ["S", "8f", 0.2116, 0.3795, 0.6408]], "relaxed_in": "r²SCAN+rVV10", "starting_structure": "a guess, made by putting other elements into another crystal's structure, and relaxing or resizing it with learned potentials"}, "ground_state": {"method": "r²SCAN+rVV10", "program": "dft", "energy_above_hull_meV_per_atom": 0, "band_gap_eV": 0.0, "magnetic_order": "ferromagnetic", "kind_of_order_is_decided_in_this_method": false}, "notes_on_the_results": {"notes": ["Both edges belong to the minority spin.", "The conduction bands are as low at the zone-boundary point k = (0.5, 0.5, −0.5), to within 0.01 eV.", "HSE06 was started in more than one way, since it can stay in whichever state of an open shell it begins with.", "The run that is given began from a filling of the orbitals that a search in PBEsol+U had found, with a U on the d or f orbitals in its semilocal first stage alone.", "It ends 0.7 meV per atom below the state that HSE06 reaches from r²SCAN+rVV10's moments alone, on the same structure.", "Its orbitals have less symmetry than the structure, which wasn't relaxed in that state.", "A distortion would probably widen the gap, and an edge may lie at only some of the k-points that the structure makes equivalent.", "Another state of the electrons lies only 0.7 meV per atom above this one in HSE06, and has no gap, so the result hangs on a very small difference in energy.", "HSE06 can hold up moments and open a false gap in a compound of a 4d or 5d metal that is really a metal, as many ruthenates and molybdates are.", "The remaining notes are on the crystal's structure and ground state.", "The magnetic order is undecided, since a rougher run with opposed spins, which are slight within the atomic spheres, ended near or below parallel spins and wasn't followed up. DFT often gives a metal weak moments that the real one lacks, so this one's may not be real.", "The ground state's Fermi level lies about 0.3 eV below a gap of about 1.3 eV, with 2 holes between them for every 54 atoms."]}, "run_times": {"this_property": ["HSE06 single point with band energies, 2 runs (54 atoms, 6 k-points, spin-polarised): 2.8 min (bands at 9 k-points) and 5.5 min (bands at 10 k-points) on 32 vCPUs (AMD EPYC).", "PBEsol+U single point, 2 runs (54 atoms, 4 k-points, spin-polarised): 1.7 min each on 4 vCPUs (AMD EPYC).", "PBEsol+U single point (54 atoms, 4 k-points, spin-polarised): 3.3 min on 16 vCPUs (AMD EPYC).", "PBEsol+U search for the lowest filling of the orbitals (54 atoms, 4 k-points, spin-polarised, light settings): 13 min on 16 vCPUs (AMD EPYC).", "HSE06 single point with band energies (54 atoms, 6 k-points, bands at 5 k-points, spin-polarised): 43 min on 32 vCPUs (Intel Xeon).", "Together these used 32 vCPU-hours."]}}